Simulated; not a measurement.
{"material": "R-3m Bi₂Se₃(0001) on Pnma SnS(100)", "family": "junctions of semiconductors and insulators", "design": {"substrate": "SnS", "film": "Bi2Se3", "fit": 1}, "method": "One abrupt interface between two stoichiometric slabs in vacuum, at 0 K, with the film strained to the substrate. Indices are on the axes of each space group's standard setting. Each crystal was relaxed beforehand in r²SCAN+rVV10 in VASP. The learned potential PET-MAD ranked its faces and endings, and with D3 chose the arrangement, and but for magnetic metals and some other magnets set the film's thinning and inner displacements and each slab's far face, which DFT holds as they are. r²SCAN+rVV10 in our DFT code (PAW, 480 eV, dipole correction) relaxed up to 6 Å on each side of the interface, and the same atoms of each slab alone, for up to three pairs of endings. The values are those of the pair with the highest work of separation less the cost of its two cuts, which is the potential's less what the bare slabs gain in DFT. Band edges are those of the unstrained bulk crystals in HSE06, plus any spin–orbit shift, lined up by the atoms' potentials in each slab's middle, and followed to the interface along any field there. The spin–orbit shifts of Bi₂Se₃ are HSE06's own, on that build. They're how far the whole zone's edges move, against the mean potential, when the coupling is turned on. The spin–orbit shifts of SnS are from r²SCAN in VASP.", "check_against_measurements": {"summary": "The valence offsets were compared with published measurements on 103 pairs, whatever face was measured, and the conduction offsets on 40, many of them derived from measured gaps. They were 0.91 and 0.93 eV off (root mean square). Half of the valence offsets were within 0.38 eV, but 19 missed by over 1 eV, and the worst by 3.9 eV. Sorted afterwards, those with a face that is said to be made neutral by a partly filled plane, or with a warning of a field, did no better than predicting no change, and those with a gap of over 6 eV were about 1.2 eV off. The work and the dipole are unchecked. About a fifth of the library was added after this comparison: most of its magnets, ordered alloys and semimetals, every crystal of over 24 atoms, and those with Pr, Nd or a noble gas.", "properties": {"valence offset": {"bar": "missed, with a mean error in a change of 0.92 eV, against a bar of 0.35 and 1.76 for predicting no change", "least_change_taken_as_resolved": "0.95 eV"}, "conduction offset": {"bar": "missed, with a mean error in a change of 0.70 eV, against a bar of 0.35 and 1.42 for predicting no change", "least_change_taken_as_resolved": "0.95 eV"}}}, "known_limit": "Our DFT code often warns that a k-mesh, which is shifted off Γ, lacks the crystal's symmetry. For 107 bulk crystals with that warning, the HSE06 gaps were within 0.1 eV of VASP's. Its effect on the slabs is untested.", "warnings": ["Nothing tests how far the two crystals would react in time, or whether this interface could be grown. Other faces, endings or oxygen contents can give very different values."], "caution": "Some of these results are doubtful; see the notes after them.", "substrate": {"formula": "SnS", "space_group": "Pnma", "lattice_lengths_A": [11.164, 3.962, 4.426], "face": "(100)", "cells_in_the_ending": 1, "outer_planes_before_relaxing": "Sn, S at 0.3 Å, S at 2.6 Å, Sn at 2.9 Å", "on_the_relaxed_bare_face": "each element's outermost atom lies at a depth of 0.0 Å for Sn and 0.4 Å for S", "hse06_gap_eV": 1.13, "r2scan_rvv10_gap_without_spin_orbit_coupling_eV": 1.05, "spin_orbit_coupling_included": true, "bare_ionisation_energy_eV": 4.7, "bare_electron_affinity_eV": 3.57}, "film": {"formula": "Bi2Se3", "space_group": "R-3m", "lattice_lengths_A": [4.148, 4.148, 29.205], "face": "(0001)", "cells_in_the_ending": 1, "outer_planes_before_relaxing": "Se, Bi at 1.6 Å", "on_the_relaxed_bare_face": "each element's outermost atom lies at a depth of 0.0 Å for Se and 1.6 Å for Bi", "note": "The lattice lengths are the unstrained crystal's, and the bare levels the strained film's.", "hse06_gap_eV": null, "r2scan_rvv10_gap_without_spin_orbit_coupling_eV": 0.57, "spin_orbit_coupling_included": true, "bare_ionisation_energy_eV": null, "bare_electron_affinity_eV": null}, "fit": "6 cells of Bi₂Se₃(0001) on 5 of SnS(100), with [1-210] along [010], in 87.7 Å² and 170 atoms; the film is strained by +2.7% and −4.5% in the plane and +1.1% along its normal", "values": {"valence_offset_eV": null, "conduction_offset_eV": null, "work_of_separation_J_per_m2": 0.3, "shortest_distance_across_A": 3.3, "interface_dipole_eV": null, "alignment": null}, "standard_errors": {"valence_offset_eV": null, "conduction_offset_eV": null, "interface_dipole_eV": null}, "definitions": {"valence_offset_eV": "The film's valence edge less the substrate's.", "conduction_offset_eV": "The film's conduction edge less the substrate's.", "work_of_separation_J_per_m2": "The energy to part the interface into two relaxed slabs, with the film still strained.", "shortest_distance_across_A": "The shortest distance between an atom of the substrate and one of the film.", "interface_dipole_eV": "How far joining raises the film's levels against the substrate's, from where a common vacuum level puts them.", "standard_errors": "Rough allowances for tied endings, a field in a slab, charge in r²SCAN's bands or a semimetal's gap on the k-mesh. They aren't statistical, and leave out the method's own error."}, "search": ["the learned potential PET-MAD, with D3's dispersion, relaxed 32 placings, and has a work of separation of 0.32 J/m² for this one", "SnS ends, before relaxing and in one cell of its face, in Sn, S at 0.3 Å, S at 2.6 Å, Sn at 2.9 Å", "Bi₂Se₃ ends, before relaxing and in one cell of its face, in Se, Bi at 1.6 Å"], "other_endings": [], "bonding": "shortest distance across 3.30 Å (Se–Sn, the film's atom first); contacts within 1.17 times their covalent radii and 0.7 Å of both atoms' shortest: none", "structure": {"cell_A": [[3.962, 0.0, 0.0], [0.0, 22.129, 0.0], [0.0, 0.0, 64.0]], "symbols": "Sn S S Sn Sn S S Sn Sn S S Sn Sn S S Sn Sn S S Sn Sn S S Sn Sn S S Sn Sn S S Sn Sn S S Sn Sn S S Sn Sn S S Sn Sn S S Sn Sn S S Sn Sn S S Sn Sn S S Sn Sn S S Sn Sn S S Sn Sn S S Sn Sn S S Sn Sn S S Sn Se Bi Se Bi Se Se Bi Se Bi Se Se Bi Se Bi Se Se Bi Se Bi Se Se Bi Se Bi Se Se Bi Se Bi Se Se Bi Se Bi Se Se Bi Se Bi Se Se Bi Se Bi Se Se Bi Se Bi Se Se Bi Se Bi Se Se Bi Se Bi Se Se Bi Se Bi Se Se Bi Se Bi Se Se Bi Se Bi Se Se Bi Se Bi Se Se Bi Se Bi Se Se Bi Se Bi Se", "substrate_atoms": 80, "positions_from_the_learned_potential_A": [[2.97, 3.97, 7.24], [0.99, 2.23, 7.6], [2.96, 4.43, 9.8], [0.98, 1.74, 10.15], [2.97, 2.77, 12.85], [0.99, 0.07, 13.2], [2.97, 2.28, 15.44], [0.99, 0.56, 15.79], [2.97, 3.87, 18.43], [0.99, 2.14, 18.78], [2.97, 4.36, 21.02], [0.99, 1.66, 21.37], [2.99, 2.71, 24.09], [0.99, 0.04, 24.43], [2.98, 2.3, 26.66], [1.0, 0.54, 27.03], [2.97, 8.39, 7.24], [0.99, 6.66, 7.6], [2.96, 8.86, 9.8], [0.98, 6.16, 10.15], [2.97, 7.2, 12.85], [0.99, 4.5, 13.2], [2.97, 6.71, 15.44], [0.99, 4.98, 15.79], [2.97, 8.3, 18.43], [0.99, 6.57, 18.78], [2.97, 8.78, 21.02], [0.99, 6.08, 21.37], [2.98, 7.2, 24.0], [1.01, 4.45, 24.36], [2.99, 6.73, 26.52], [1.01, 5.0, 26.93], [2.97, 12.82, 7.24], [0.99, 11.09, 7.6], [2.96, 13.29, 9.8], [0.98, 10.59, 10.15], [2.97, 11.62, 12.85], [0.99, 8.92, 13.2], [2.97, 11.13, 15.44], [0.99, 9.41, 15.79], [2.97, 12.72, 18.43], [0.99, 11.0, 18.78], [2.97, 13.21, 21.02], [0.99, 10.51, 21.37], [2.98, 11.56, 24.08], [1.0, 8.91, 24.35], [2.98, 11.09, 26.63], [1.0, 9.34, 26.99], [2.97, 17.25, 7.24], [0.99, 15.51, 7.6], [2.96, 17.71, 9.8], [0.98, 15.02, 10.15], [2.97, 16.05, 12.85], [0.99, 13.35, 13.2], [2.97, 15.56, 15.44], [0.99, 13.83, 15.79], [2.97, 17.15, 18.43], [0.99, 15.42, 18.78], [2.97, 17.63, 21.02], [0.99, 14.93, 21.37], [2.99, 15.99, 24.01], [1.0, 13.29, 24.39], [2.98, 15.56, 26.58], [1.0, 13.8, 26.98], [2.97, 21.67, 7.24], [0.99, 19.94, 7.6], [2.96, 0.01, 9.8], [0.98, 19.44, 10.15], [2.97, 20.47, 12.85], [0.99, 17.77, 13.2], [2.97, 19.99, 15.44], [0.99, 18.26, 15.79], [2.97, 21.57, 18.43], [0.99, 19.85, 18.78], [2.97, 22.06, 21.02], [0.99, 19.36, 21.37], [2.98, 20.43, 24.11], [1.0, 17.72, 24.25], [2.98, 19.91, 26.64], [1.0, 18.13, 26.87], [3.0, 19.05, 56.76], [3.0, 16.63, 55.2], [1.02, 17.94, 53.25], [1.02, 15.56, 51.32], [3.0, 16.83, 49.75], [1.01, 17.93, 46.97], [1.02, 15.51, 45.39], [3.0, 16.77, 43.43], [1.02, 18.02, 41.48], [1.02, 15.6, 39.91], [2.99, 16.71, 37.12], [1.02, 17.97, 35.55], [1.01, 15.6, 33.59], [2.99, 16.9, 31.69], [1.01, 18.21, 30.13], [1.02, 0.61, 56.76], [1.02, 20.32, 55.2], [3.0, 21.63, 53.25], [3.0, 19.25, 51.32], [1.02, 20.51, 49.75], [2.99, 21.62, 46.97], [3.0, 19.2, 45.39], [1.02, 20.45, 43.43], [3.0, 21.71, 41.48], [3.0, 19.29, 39.91], [1.01, 20.39, 37.12], [3.0, 21.66, 35.55], [2.99, 19.29, 33.6], [1.01, 20.61, 31.69], [2.99, 21.87, 30.11], [3.0, 4.3, 56.76], [3.0, 1.88, 55.2], [1.02, 3.19, 53.25], [1.02, 0.81, 51.32], [3.0, 2.07, 49.75], [1.01, 3.18, 46.97], [1.02, 0.76, 45.39], [3.0, 2.01, 43.43], [1.02, 3.27, 41.48], [1.02, 0.84, 39.91], [2.99, 1.95, 37.12], [1.02, 3.22, 35.55], [1.01, 0.84, 33.62], [2.99, 2.14, 31.69], [1.01, 3.36, 30.11], [1.02, 7.99, 56.76], [1.02, 5.57, 55.2], [3.0, 6.88, 53.25], [3.0, 4.5, 51.32], [1.02, 5.76, 49.75], [2.99, 6.87, 46.97], [3.0, 4.45, 45.39], [1.02, 5.7, 43.43], [3.0, 6.96, 41.48], [3.0, 4.53, 39.91], [1.01, 5.64, 37.12], [3.0, 6.9, 35.55], [3.0, 4.54, 33.59], [1.01, 5.83, 31.66], [3.0, 7.09, 30.08], [3.0, 11.67, 56.76], [3.0, 9.26, 55.2], [1.02, 10.56, 53.25], [1.02, 8.19, 51.32], [3.0, 9.45, 49.75], [1.01, 10.56, 46.97], [1.02, 8.13, 45.39], [3.0, 9.39, 43.43], [1.02, 10.64, 41.48], [1.02, 8.22, 39.91], [2.99, 9.33, 37.12], [1.02, 10.59, 35.55], [1.01, 8.22, 33.57], [2.99, 9.51, 31.64], [1.01, 10.81, 30.08], [1.02, 15.36, 56.76], [1.02, 12.94, 55.2], [3.0, 14.25, 53.25], [3.0, 11.87, 51.32], [1.02, 13.14, 49.75], [2.99, 14.25, 46.97], [3.0, 11.82, 45.39], [1.02, 13.08, 43.43], [3.0, 14.33, 41.48], [3.0, 11.91, 39.91], [1.01, 13.02, 37.12], [3.0, 14.28, 35.55], [2.99, 11.91, 33.59], [1.01, 13.21, 31.66], [2.99, 14.5, 30.09]], "relaxed_positions_A": [[2.97, 3.97, 7.24], [0.99, 2.23, 7.6], [2.96, 4.43, 9.8], [0.98, 1.74, 10.15], [2.97, 2.77, 12.85], [0.99, 0.07, 13.2], [2.97, 2.28, 15.44], [0.99, 0.56, 15.79], [2.97, 3.87, 18.43], [0.99, 2.14, 18.78], [2.97, 4.36, 21.02], [0.99, 1.66, 21.37], [2.98, 2.72, 24.07], [1.0, 0.06, 24.44], [2.98, 2.29, 26.66], [1.0, 0.54, 27.01], [2.97, 8.39, 7.24], [0.99, 6.66, 7.6], [2.96, 8.86, 9.8], [0.98, 6.16, 10.15], [2.97, 7.2, 12.85], [0.99, 4.5, 13.2], [2.97, 6.71, 15.44], [0.99, 4.98, 15.79], [2.97, 8.3, 18.43], [0.99, 6.57, 18.78], [2.97, 8.78, 21.02], [0.99, 6.08, 21.37], [2.98, 7.2, 23.97], [1.0, 4.46, 24.38], [2.98, 6.73, 26.53], [1.0, 5.0, 26.91], [2.97, 12.82, 7.24], [0.99, 11.09, 7.6], [2.96, 13.29, 9.8], [0.98, 10.59, 10.15], [2.97, 11.62, 12.85], [0.99, 8.92, 13.2], [2.97, 11.13, 15.44], [0.99, 9.41, 15.79], [2.97, 12.72, 18.43], [0.99, 11.0, 18.78], [2.97, 13.21, 21.02], [0.99, 10.51, 21.37], [2.98, 11.56, 24.06], [1.0, 8.92, 24.37], [2.98, 11.09, 26.64], [1.0, 9.34, 26.97], [2.97, 17.25, 7.24], [0.99, 15.51, 7.6], [2.96, 17.71, 9.8], [0.98, 15.02, 10.15], [2.97, 16.05, 12.85], [0.99, 13.35, 13.2], [2.97, 15.56, 15.44], [0.99, 13.83, 15.79], [2.97, 17.15, 18.43], [0.99, 15.42, 18.78], [2.97, 17.63, 21.02], [0.99, 14.93, 21.37], [2.98, 15.99, 23.99], [0.99, 13.3, 24.41], [2.98, 15.54, 26.57], [1.0, 13.8, 26.96], [2.97, 21.67, 7.24], [0.99, 19.94, 7.6], [2.96, 0.01, 9.8], [0.98, 19.44, 10.15], [2.97, 20.47, 12.85], [0.99, 17.77, 13.2], [2.97, 19.99, 15.44], [0.99, 18.26, 15.79], [2.97, 21.57, 18.43], [0.99, 19.85, 18.78], [2.97, 22.06, 21.02], [0.99, 19.36, 21.37], [2.98, 20.46, 24.07], [0.99, 17.74, 24.27], [2.98, 19.94, 26.63], [0.99, 18.16, 26.85], [3.0, 19.03, 56.8], [3.0, 16.61, 55.24], [1.02, 17.92, 53.28], [1.02, 15.54, 51.36], [3.0, 16.8, 49.78], [1.01, 17.91, 47.0], [1.01, 15.49, 45.42], [3.0, 16.74, 43.47], [1.02, 18.0, 41.51], [1.02, 15.57, 39.94], [2.99, 16.68, 37.16], [1.01, 17.95, 35.58], [1.01, 15.59, 33.63], [2.99, 16.91, 31.71], [1.01, 18.2, 30.14], [1.02, 0.59, 56.8], [1.02, 20.3, 55.24], [3.0, 21.61, 53.28], [3.0, 19.23, 51.36], [1.02, 20.49, 49.78], [2.99, 21.6, 47.0], [2.99, 19.18, 45.42], [1.02, 20.43, 43.47], [3.0, 21.69, 41.51], [3.0, 19.26, 39.94], [1.01, 20.37, 37.16], [2.99, 21.63, 35.58], [2.99, 19.28, 33.64], [1.01, 20.61, 31.7], [2.99, 21.86, 30.1], [3.0, 4.27, 56.8], [3.0, 1.86, 55.24], [1.02, 3.16, 53.28], [1.02, 0.79, 51.36], [3.0, 2.05, 49.78], [1.01, 3.16, 47.0], [1.01, 0.73, 45.42], [3.0, 1.99, 43.47], [1.02, 3.24, 41.51], [1.02, 0.82, 39.94], [2.99, 1.93, 37.16], [1.01, 3.19, 35.58], [1.01, 0.84, 33.65], [2.99, 2.14, 31.68], [1.01, 3.39, 30.09], [1.02, 7.96, 56.8], [1.02, 5.54, 55.24], [3.0, 6.85, 53.28], [3.0, 4.47, 51.36], [1.02, 5.74, 49.78], [2.99, 6.85, 47.0], [2.99, 4.42, 45.42], [1.02, 5.68, 43.47], [3.0, 6.93, 41.51], [3.0, 4.51, 39.94], [1.01, 5.62, 37.16], [2.99, 6.88, 35.58], [2.99, 4.54, 33.62], [1.01, 5.83, 31.66], [2.99, 7.11, 30.07], [3.0, 11.65, 56.8], [3.0, 9.23, 55.24], [1.02, 10.54, 53.28], [1.02, 8.16, 51.36], [3.0, 9.43, 49.78], [1.01, 10.53, 47.0], [1.01, 8.11, 45.42], [3.0, 9.37, 43.47], [1.02, 10.62, 41.51], [1.02, 8.2, 39.94], [2.99, 9.31, 37.16], [1.01, 10.57, 35.58], [1.01, 8.22, 33.6], [2.99, 9.52, 31.65], [1.01, 10.82, 30.08], [1.02, 15.34, 56.8], [1.02, 12.92, 55.24], [3.0, 14.23, 53.28], [3.0, 11.85, 51.36], [1.02, 13.11, 49.78], [2.99, 14.22, 47.0], [2.99, 11.8, 45.42], [1.02, 13.06, 43.47], [3.0, 14.31, 41.51], [3.0, 11.89, 39.94], [1.01, 12.99, 37.16], [2.99, 14.26, 35.58], [2.99, 11.9, 33.62], [1.01, 13.21, 31.67], [2.99, 14.5, 30.11]], "largest_force_eV_per_A": 0.015}, "notes_on_the_results": {"warnings": ["Over the whole zone, and with spin–orbit coupling, HSE06 leaves Bi₂Se₃ next to no gap, so it has no band edges to line up.", "The comparison with measurements had no search of the whole zone, and took every spin–orbit shift from r²SCAN, so it doesn't test how the edges of SnS are found here."], "why_null": "Values of valence_offset_eV, conduction_offset_eV, interface_dipole_eV, alignment, hse06_gap_eV, bare_ionisation_energy_eV and bare_electron_affinity_eV that aren't known to be sound are left out."}, "run_times": ["structure search with the learned potential PET-MAD and D3 (170 atoms): 206 s on 16 vCPUs (Intel Xeon).", "r²SCAN+rVV10 potentials and edges of a bulk crystal in our DFT code, 2 runs (5 to 8 atoms): 8 to 10 s each on 16 vCPUs (Intel Xeon).", "HSE06 band edges of a bulk crystal in our DFT code, 2 runs (5 to 8 atoms): 9 to 20 s each on 16 vCPUs (AMD EPYC, Intel Xeon).", "r²SCAN+rVV10 relaxation of a slab in our DFT code, 3 runs (80 to 170 atoms): 119 to 1,075 s each on 16 vCPUs (AMD EPYC, Intel Xeon).", "r²SCAN+rVV10 single point of a slab in our DFT code (170 atoms): 233 s on 60 vCPUs (AMD EPYC).", "r²SCAN+rVV10 single point of a slab in our DFT code, 2 runs (80 to 90 atoms): 170 to 447 s each on 16 vCPUs (AMD EPYC, Intel Xeon).", "HSE06 band edges of SnS, at listed points and over the zone, in our DFT code (8 atoms): 13 s on 16 vCPUs (AMD EPYC).", "HSE06 band edges of Bi₂Se₃, at listed points and over the zone, in our DFT code (5 atoms): 15 s on 16 vCPUs (AMD EPYC).", "HSE06 band edges of Bi₂Se₃ over the zone, without and with spin–orbit coupling, each started from r²SCAN, in our DFT code (5 atoms): 351 s on 16 vCPUs (Intel Xeon)."]}